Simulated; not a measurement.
{"film": "amorphous InGaZnO₄ of low density (4.75 g/cm³)", "defect": "one added O", "series": "Added O atoms in amorphous InGaZnO₄ of low density (4.75 g/cm³), from site to site", "method": "Plane-wave PAW DFT in our DFT code, at the one k-point (¼, ¼, ¼) and at the film's own fixed lattice. r²SCAN found the structures, with the middle of a smooth cutoff at 330 eV in the searches and then at 540 eV. HSE06, DD-PBE0 and HISS are single points at those structures, at 510 eV. DD-PBE0 has 1/ε∞ = 0.337 of exact exchange, by the film's calculated ε∞, and HISS is a double range-separated hybrid. An even number of electrons was relaxed without spin, and then tested for a lower magnetic state in r²SCAN, but in the hybrids only at a peroxide's saddles with a narrow gap. \"HSE06, relaxed\" is no single point, but has each structure converged again in HSE06. At each charge DFT relaxed starting structures about the site. Where a first round of those gave a form of the wanted sort, with an even number of electrons, a learned potential proposed more. The lowest form of that sort was taken, which needn't be the lowest in the cell. Where hops were searched, it then settled, step by step, into any lower minimum that it reaches with its charge kept, either over less than 0.2 eV or, if that minimum is no hop away, by a way no higher than its lowest hop. The film wasn't annealed about it. At −2 the added O is an oxide ion like the rest, and is taken to be the one that is left over when all O are matched to the perfect film's sites by the least movement. At 0 two O are bonded, as a peroxide. The first starts lay within about 3.5 Å of the chosen O, and were followed wherever they relaxed to. The charge −1, which has one hole within 4.2 Å of the added O, was searched from their forms. A single hole counts as trapped if two atoms have at least 0.45 of its spin in r²SCAN, by Hirshfeld's moments. r²SCAN tends to spread a hole, and to distort the film too little about it. It may find none where a hybrid would, and the hybrids' single points may bind one too weakly. That, or a missed form, would make the correlation energy U too low. So a hole was also relaxed in HSE06 directly, with the metals pushed back from one O near the defect, and the spin set there. It began from r²SCAN's lowest minimum, or from the form with no hole, and r²SCAN's starts may include its result. In \"HSE06, relaxed\", levels and comparisons between sites take the lower of the two forms, unless that hole went over 4.2 Å away. Where it's over 0.1 eV the lower, those comparisons leave out the other methods' values that involve this charge, as a film's means always do. They leave out those values in every method where HSE06's hole didn't stay at the defect, and r²SCAN's lies over 0.2 eV above one that spread or went elsewhere. A hop moves the defect by over 1.5 Å, or changes which anions are bonded to each other. It keeps its charge all the way, and in r²SCAN has a barrier back of at least 0.15 eV. Ways on which the charge leaves for a band weren't aimed at, and don't count. An oxide ion often moves by pushing on the next, so any O within 3 Å of it may make that move. But where the spare's own place moves no more than 1.5 Å, it's called a rearrangement, and isn't ranked among the ion's hops. A peroxide's paths were searched without spin, so a lower one on which its two holes part would be missed. A hop's barrier is r²SCAN's highest saddle over the start, with no zero-point energy or correction for images. Where it has several, those within 0.1 eV of that one were tested too, and some lower ones, as where its prefactor is large. So was every saddle at which a peroxide's bond is over 1.6 Å long, or shared with a third O, as the hybrids raise those. Its rate adds the waiting time over any of them that lengthens the wait by a quarter or more in some method. An untested one may still be the slowest. A rate is along that one way, and counts no time in any minimum but the start. A hop's end may fall further. A single hop may be undone, so these aren't the activation energies of diffusion. Climbing-image nudged elastic bands (NEBs) ran towards the likeliest neighbouring minima. A saddle was sought at each hump, and any that converged was relaxed down both sides, until saddles, or NEBs with no hump, joined the two ends, or a few rounds had run. The lowest hops found are given, with each sort of end in turn. Rates are from harmonic transition-state theory with quantum modes and no thermal expansion, times Skodje and Truhlar's tunnelling factor for a parabolic barrier. A prefactor is one saddle's rate divided by exp(−barrier/kT), so it includes the zero-point energy, which the barrier leaves out. Every method's rate has r²SCAN's prefactor, in which any other mode within 15 cm⁻¹ of zero counts as 15. The modes are the whole cell's, at the lower cutoff. Structures and charges are r²SCAN's. A way that was still unjoined after a few rounds of NEBs was dropped, unless those put it under every joined hop, in which case more were run. In, Ga and Zn count as bonded to O, F or N within 2.65, 2.35 and 2.5 Å, and to Cl within 0.35 more. Two anions are bonded within 2.1 Å, or 2.3 with Cl. A metal's count of O leaves out an added O₂. Its bond to O is broken or made if it passes that length by 0.15 Å on both sides.", "film's_making": "The film is modelled by 8 cubic, periodic and stoichiometric cells of 168 atoms, with no surface and no hydrogen of their own. A learned potential cooled each from a melt, at 10 K/ps from 1,900 to 700 K, in a swollen box that it then released, which left it less dense, with wider voids. r²SCAN relaxed the cells to zero pressure, though a cube keeps a shear stress of about 1 GPa, and aged them: it put a vacancy (neutral, and +2) or a proton at each O, or a hydride beside each metal atom, relaxed, undid that and relaxed again, and kept any form that was over 0.04 eV lower with no O–O or metal–metal bond. A wider search can still find lower ones. A sputtered or ALD film isn't made so, and its structure may differ.", "known_errors": "At 14 sites of seven such defects in two compositions, r²SCAN's search was repeated with about twice the starts and paths. Two, of F and Cl in an O's place, found lower starts and hadn't ended. Of the others' 14 lowest barriers, eight stayed within 0.05 eV, and six fell, by 3 to 23%, so a lower hop is often missed. Converged again in cells four times as large, in r²SCAN at the lower cutoff, 13 barriers moved by 0.06 eV (root mean square; 4% of their mean), and one of them by about 20%. Another, which moves 26 atoms, didn't converge there. At the same structures, 94 r²SCAN barriers, none of them O₂'s, differed in VASP by 0.05 eV (root mean square; 4% of their mean), and the oxide ion's by 9%. Against the RPA at the same structures, 131 barriers of F, Cl, N₂ and the oxide ion differed by 8% in r²SCAN, 4% in HSE06, 5% in DD-PBE0 and 14% in HISS (root mean squares, over their mean of 1.3 eV). But 31 of a peroxide were on average 5% under the RPA's in r²SCAN, and 28% over it in HSE06, 33% in DD-PBE0 and 55% in HISS. These defects' prefactors weren't tested, and nor was the harmonic approximation.", "lab_check": "We know of no measured barrier or rate that is surely this defect's, so these values are unchecked.", "cell": {"atoms": "In24 Ga24 Zn24 O96", "side_Å": 13.77, "film's_density_g/cm³": 4.75}, "site": "cell 5, site 161, an O that was chosen at random, apart from its cell's others", "charges": [{"charge": "−2", "start": {"it_is": "an oxide ion", "its_anions": [{"atom": "O", "its_metals_(and_how_many_O_each_has)": "Zn at 2.07 Å (5 O), In at 2.09 Å (5 O), In at 2.19 Å (6 O)", "Bader_charge_e": -1.28}]}, "other_charges'_lowest_forms,_with_electrons_at_the_conduction_edge": {"0": {"away_Å": 1.7, "over_this_start,_with_that_move_but_no_barrier_eV": {"r²SCAN": 1.73, "HSE06": 2.13, "DD-PBE0": 3.39, "HISS": 2.88, "HSE06, relaxed": 2.2}}, "−1": {"away_Å": 0.1, "over_this_start,_with_that_move_but_no_barrier_eV": {"r²SCAN": 0.92, "HSE06": 1.24, "DD-PBE0": 1.82, "HISS": 1.55, "HSE06, relaxed": 1.26}}}, "search": "22 relaxations at neighbouring places, 17 NEBs and 17 saddles, some of which may be the same", "hops": [{"hop": "the spare oxide ion moves on", "the_spare's_place_moves,_whichever_O_takes_it,_by_Å": 4.39, "saddles_on_the_way": 1, "film's_change": {"furthest_move": "O by 1.94 Å", "move_over_0.5_Å": "4 O and 1 In", "bonds_broken": "2 In–O and 1 Zn–O", "bonds_made": "3 In–O and 1 Zn–O"}, "saddle": {"its_unstable_mode_moves_most": "O", "moving_O's_metals": "In at 2.05 Å (5 O), In at 2.09 Å (5 O)", "atoms_within_3.5_Å_of_the_moving_O_xyz": "O 0.00 0.00 0.00; In 0.05 -1.01 -1.78; In -1.82 -0.59 0.84; O -2.61 0.17 -0.94; O 1.97 0.45 -2.26; O -0.93 -0.21 2.97; O 1.77 -2.18 -1.50; O -1.67 -2.66 0.53; In -2.02 2.06 -1.37; In 1.14 2.30 -1.91; O 3.18 -0.24 0.46; Ga 2.92 -0.78 -1.27; Zn 2.34 -1.75 1.53; In 0.82 1.14 2.99; O 2.11 2.66 -0.04; O -0.38 3.28 -0.81; O -0.28 2.69 2.11", "imaginary_wavenumber_cm⁻¹": 70}, "end": {"it_is": "an oxide ion", "its_anions": [{"atom": "O", "its_metals_(and_how_many_O_each_has)": "Zn at 1.94 Å (4 O), In at 2.09 Å (6 O), In at 2.15 Å (5 O), Zn at 2.23 Å (5 O)", "Bader_charge_e": -1.28}]}, "end_over_the_start_eV": {"r²SCAN": 0.21, "HSE06": 0.27, "DD-PBE0": 0.27, "HISS": 0.32, "HSE06, relaxed": 0.27}, "barrier_eV": {"r²SCAN": 0.42, "HSE06": 0.43, "DD-PBE0": 0.41, "HISS": 0.41, "HSE06, relaxed": 0.42}, "barrier's_range_across_methods": {"eV": 0.02, "percent_of_their_mean": 5}, "zero-point_change_eV": 0.02, "rates": {"100 °C": {"prefactor_THz": 0.67, "log10_of_the_rate_per_second": {"r²SCAN": 6.2, "HSE06": 6.1, "DD-PBE0": 6.3, "HISS": 6.3, "HSE06, relaxed": 6.2}, "range_in_decades": 0.3}, "250 °C": {"prefactor_THz": 0.74, "log10_of_the_rate_per_second": {"r²SCAN": 7.8, "HSE06": 7.7, "DD-PBE0": 7.9, "HISS": 8.0, "HSE06, relaxed": 7.9}, "range_in_decades": 0.2}, "400 °C": {"prefactor_THz": 0.76, "log10_of_the_rate_per_second": {"r²SCAN": 8.7, "HSE06": 8.7, "DD-PBE0": 8.8, "HISS": 8.8, "HSE06, relaxed": 8.8}, "range_in_decades": 0.2}}}, {"hop": "the spare oxide ion moves on", "the_spare's_place_moves,_whichever_O_takes_it,_by_Å": 4.19, "saddles_on_the_way": 1, "film's_change": {"furthest_move": "O by 2.18 Å", "move_over_0.5_Å": "7 O, 2 In and 2 Zn", "bonds_broken": "3 In–O, 1 Ga–O and 1 Zn–O", "bonds_made": "2 In–O, 1 Ga–O and 1 Zn–O"}, "saddle": {"its_unstable_mode_moves_most": "O", "moving_O's_metals": "Zn at 1.84 Å (4 O), In at 2.05 Å (5 O)", "atoms_within_3.5_Å_of_the_moving_O_xyz": "O 0.00 0.00 0.00; Zn -1.62 -0.44 -0.76; In 1.63 0.63 -1.08; Ga 1.31 -2.21 -0.64; O 1.28 -1.99 1.26; O 0.88 -1.25 -2.25; O 2.77 0.69 0.79; Zn -0.39 -2.17 2.14; O 0.74 2.14 -2.26; Ga 2.57 -0.78 1.88; O -3.29 0.04 -0.07; Zn -1.14 1.82 -2.53; O -2.03 0.11 -2.74; O -2.25 -2.44 -0.91", "imaginary_wavenumber_cm⁻¹": 113}, "end": {"it_is": "an oxide ion", "its_anions": [{"atom": "O", "its_metals_(and_how_many_O_each_has)": "Zn at 1.87 Å (4 O), In at 2.07 Å (5 O), Zn at 2.11 Å (5 O)", "Bader_charge_e": -1.24}]}, "end_over_the_start_eV": {"r²SCAN": 0.84, "HSE06": 0.87, "DD-PBE0": 0.96, "HISS": 1.02, "HSE06, relaxed": 0.87}, "barrier_eV": {"r²SCAN": 1.17, "HSE06": 1.25, "DD-PBE0": 1.35, "HISS": 1.41, "HSE06, relaxed": 1.25}, "barrier's_range_across_methods": {"eV": 0.24, "percent_of_their_mean": 19}, "zero-point_change_eV": -0.04, "rates": {"100 °C": {"prefactor_THz": 76.0, "log10_of_the_rate_per_second": {"r²SCAN": -1.9, "HSE06": -3.0, "DD-PBE0": -4.4, "HISS": -5.1, "HSE06, relaxed": -3.0}, "range_in_decades": 3.2}, "250 °C": {"prefactor_THz": 68.0, "log10_of_the_rate_per_second": {"r²SCAN": 2.6, "HSE06": 1.8, "DD-PBE0": 0.8, "HISS": 0.3, "HSE06, relaxed": 1.8}, "range_in_decades": 2.3}, "400 °C": {"prefactor_THz": 65.0, "log10_of_the_rate_per_second": {"r²SCAN": 5.1, "HSE06": 4.5, "DD-PBE0": 3.7, "HISS": 3.3, "HSE06, relaxed": 4.5}, "range_in_decades": 1.8}}}], "barriers_of_the_other_hops_that_were_found,_in_r²SCAN_at_the_lower_cutoff_eV": [1.22]}, {"charge": "0", "start": {"it_is": "a peroxide ion", "bonds": ["O–O at 1.503 Å"], "its_anions": [{"atom": "O", "its_metals_(and_how_many_O_each_has)": "Ga at 1.90 Å (4 O), Ga at 1.95 Å (4 O)", "Bader_charge_e": -0.76}, {"atom": "O", "its_metals_(and_how_many_O_each_has)": "Zn at 2.07 Å (4 O), In at 2.33 Å (6 O)", "Bader_charge_e": -0.67}]}, "other_charges'_lowest_forms,_with_electrons_at_the_conduction_edge": {"−1": {"away_Å": 1.8, "over_this_start,_with_that_move_but_no_barrier_eV": {"r²SCAN": -0.82, "HSE06": -0.89, "DD-PBE0": -1.57, "HISS": -1.33, "HSE06, relaxed": -0.94}}, "−2": {"away_Å": 1.7, "over_this_start,_with_that_move_but_no_barrier_eV": {"r²SCAN": -1.73, "HSE06": -2.13, "DD-PBE0": -3.39, "HISS": -2.88, "HSE06, relaxed": -2.2}}}, "search": "36 relaxations at neighbouring places, 12 NEBs and 12 saddles, some of which may be the same", "hops": [{"hop": "the O–O bond passes to another pair of O", "saddles_on_the_way": 1, "film's_change": {"furthest_move": "O by 1.57 Å", "move_over_0.5_Å": "1 O and 1 Zn", "bonds_broken": "1 In–O and 1 Zn–O", "bonds_made": "1 Zn–O"}, "saddle": {"its_unstable_mode_moves_most": "O", "bonds": ["O–O at 1.847 Å", "O–O at 1.992 Å"], "its_anions": [{"atom": "O", "its_metals_(and_how_many_O_each_has)": "Ga at 1.84 Å (4 O), Zn at 2.16 Å (4 O), In at 2.19 Å (5 O)", "Bader_charge_e": -1.03}, {"atom": "O", "its_metals_(and_how_many_O_each_has)": "Ga at 1.81 Å (4 O), Ga at 1.85 Å (4 O)", "Bader_charge_e": -1.1}, {"atom": "O", "its_metals_(and_how_many_O_each_has)": "Zn at 1.98 Å (4 O), In at 2.24 Å (5 O)", "Bader_charge_e": -0.62}], "moving_O's_metals": "Zn at 1.98 Å (4 O), In at 2.24 Å (5 O)", "atoms_within_3.5_Å_of_the_moving_O_xyz": "O 0.00 0.00 0.00; O -0.35 -0.97 1.53; Zn 0.25 -1.94 -0.30; O 1.07 0.64 -1.55; In -1.21 1.70 0.82; O 2.01 -1.94 0.42; O 0.57 2.76 0.50; Ga 1.20 2.44 -1.19; In 1.71 -1.00 2.28; Ga -2.16 -1.03 1.87; O -2.96 0.29 0.78; Ga 0.67 -0.16 -3.13; O -0.49 -1.58 -2.89; O -0.49 1.85 2.81; O 2.74 0.82 1.95", "imaginary_wavenumber_cm⁻¹": 330}, "end": {"it_is": "a peroxide ion", "bonds": ["O–O at 1.486 Å"], "its_anions": [{"atom": "O", "its_metals_(and_how_many_O_each_has)": "Zn at 1.97 Å (5 O), In at 2.20 Å (5 O)", "Bader_charge_e": -0.68}, {"atom": "O", "its_metals_(and_how_many_O_each_has)": "Ga at 1.88 Å (4 O), In at 2.21 Å (5 O)", "Bader_charge_e": -0.75}]}, "end_over_the_start_eV": {"r²SCAN": 0.53, "HSE06": 0.48, "DD-PBE0": 0.48, "HISS": 0.49, "HSE06, relaxed": 0.47}, "barrier_eV": {"r²SCAN": 1.21, "HSE06": 1.51, "DD-PBE0": 1.68, "HISS": 1.81, "HSE06, relaxed": 1.5}, "barrier's_range_across_methods": {"eV": 0.6, "percent_of_their_mean": 39}, "zero-point_change_eV": -0.04, "rates": {"100 °C": {"prefactor_THz": 60.0, "log10_of_the_rate_per_second": {"r²SCAN": -2.6, "HSE06": -6.6, "DD-PBE0": -8.9, "HISS": -10.6, "HSE06, relaxed": -6.4}, "range_in_decades": 8.0}, "250 °C": {"prefactor_THz": 53.0, "log10_of_the_rate_per_second": {"r²SCAN": 2.0, "HSE06": -0.8, "DD-PBE0": -2.5, "HISS": -3.7, "HSE06, relaxed": -0.7}, "range_in_decades": 5.7}, "400 °C": {"prefactor_THz": 50.0, "log10_of_the_rate_per_second": {"r²SCAN": 4.6, "HSE06": 2.4, "DD-PBE0": 1.1, "HISS": 0.2, "HSE06, relaxed": 2.5}, "range_in_decades": 4.5}}}], "barriers_of_the_other_hops_that_were_found,_in_r²SCAN_at_the_lower_cutoff_eV": [1.64, 1.73, 1.89, 1.96], "notes": ["In r²SCAN, HSE06, DD-PBE0, HISS and relaxed HSE06, another charge's lowest form lies under the top of every hop that was found, so it may sooner change its charge in a film that has free electrons. Doing so in place may take more."]}], "note_on_the_runs": "A run of rough relaxations has up to four, with the time of all and the steps of the longest.", "run_times": ["rough r²SCAN relaxations of a search, in our DFT code, 15 runs (169 atoms): 457 to 1,549 s each on 4 vCPUs (AMD EPYC, Intel Xeon).", "rough r²SCAN bands, with their saddles and descents, in our DFT code, 29 runs (169 atoms): 224 to 12,391 s each on 4 vCPUs (AMD EPYC, Intel Xeon).", "r²SCAN saddle search and single point, in our DFT code, 3 runs (169 atoms): 781 to 1,183 s each on 8 vCPUs (Intel Xeon).", "single points in HSE06, DD-PBE0, HISS, with the search for lower states, in our DFT code, 6 runs (169 atoms): 42 to 60 s each on one H100.", "HSE06 saddle search and single point, in our DFT code, 3 runs (169 atoms): 36 to 44 s each on one H100.", "r²SCAN relaxation and single point, in our DFT code, 3 runs (169 atoms): 495 to 806 s each on 8 vCPUs (Intel Xeon).", "HSE06 relaxation and single point, in our DFT code, 3 runs (169 atoms): 24 to 28 s each on one H100.", "the whole cell's rough r²SCAN force constants, by finite differences, in our DFT code, 2 runs (169 atoms): 201 to 222 s each on one H100.", "the whole cell's rough r²SCAN force constants, by finite differences, in our DFT code, 3 runs (169 atoms): 17,334 to 24,844 s each on 4 vCPUs (AMD EPYC, Intel Xeon)."]}